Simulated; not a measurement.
{"title": "Diffusion of Cd through CsCl-type RuSi, as an interstitial", "series": ["Cd in silicides, between the sites", "Guests in CsCl-type RuSi, between the sites"], "method": "Plane-wave PAW DFT in our DFT code, in a neutral periodic cell of the ideal crystal, of fixed size, at 0 K, with no zero-point energy or spin–orbit coupling. The learned potential PET-OMat-S 1.0 proposed starting structures, and gives none of the values. r²SCAN relaxed them with quicker settings: a 2×2×2 k-mesh, a smearing of 0.2 eV, coarser grids, larger cores for a host's late metals, and plane waves that fade out around 390 eV. r²SCAN's energies are single points at those structures, on a 6×6×6 mesh (interpolated from a coarser one) with that cutoff at 450 eV and a search for lower electronic and magnetic states, and are extrapolated from a smearing of 0.1 eV to none. PBEsol, RPBE and optB86b-vdW gave single points on the coarse mesh, with spin only where r²SCAN has moments and with those structures stretched to each one's own lattice, and take r²SCAN's correction for the mesh.", "search": "The potential found 12 forms and tried 93 paths between them. r²SCAN then made 36 relaxations, screened the saddles that could matter by single points, and made 15 climbing-image elastic bands, from bent starts. No saddle's vibrations were calculated. The search lets the guest push out a host atom that stays near, but adds no other defect to the ideal crystal. This is diffusion through the perfect lattice, while in a real film grain boundaries are often much faster.", "definitions": "The migration barrier is the highest saddle of the lowest path found on which the guest can travel without end, over the defect's lowest form. The highest saddle over the guest's own element is the solution energy plus the barrier. The guest comes from hexagonal close-packed Cd. A relaxation volume is by how much the defect would swell a free crystal, and directions are on the conventional cell's three axes.", "known_errors": "Interstitials' barriers in compounds haven't been checked against measurements. In tests, a final mesh 1.6 times as dense moved 9 barriers by 0.01 eV on average (0.4% of their size, and 0.03 eV at most), and 21 vacancies' formation energies by 0.03 eV on average (1.4% of their size, and 0.13 eV at most). Cells of twice the size moved 14 barriers by 0.09 eV on average (3.0% of their size, and 0.39 eV at most), and 12 vacancies' formation energies by 0.07 eV on average (2.3% of their size, and 0.29 eV at most). VASP in our DFT code's place moved 7 barriers by 0.01 eV on average (0.3% of their size, and 0.02 eV at most), and 4 vacancies' formation energies by 0.01 eV on average (0.3% of their size, and 0.02 eV at most). The search can miss a lower path or form. Of 53 routes that a test searched again, twice as hard and with other potentials, 4 ended with a saddle or a resting form over 0.1 eV lower, and 2 with one that much higher, by up to 23% of the barrier. ", "host": {"name": "CsCl-type RuSi", "structure": "CsCl type", "space_group": "Pm-3m (221)", "r²SCAN lattice constants, Å": [2.914, 2.914, 2.914], "r²SCAN bulk modulus, GPa": 279, "supercell": "108 sites, at least 12.36 Å from their images", "formation energy, eV per atom": {"r²SCAN": -0.65, "PBEsol": -0.71, "RPBE": -0.6, "optB86b-vdW": -0.59}, "r²SCAN mean Bader charges, e": {"Ru": -0.78, "Si": 0.78}, "r²SCAN chemical potentials, in eV from the pure elements'": {"Si-rich": {"Ru": -1.3, "Si": 0.0}}}, "values": {"migration barrier, eV": {"r²SCAN": 3.03, "PBEsol": 2.69, "RPBE": 2.74, "optB86b-vdW": 2.68}, "solution energy, eV": {"r²SCAN": 8.13, "PBEsol": 8.09, "RPBE": 7.6, "optB86b-vdW": 7.54}, "highest saddle over the guest's own element, eV": {"r²SCAN": 11.15, "PBEsol": 10.78, "RPBE": 10.34, "optB86b-vdW": 10.22}, "directions": "That barrier is for travel in all three dimensions.", "agreement": "r²SCAN, PBEsol, RPBE and optB86b-vdW put the migration barrier from 2.68 to 3.03 eV, a spread of 12% of r²SCAN's value."}, "rates": {"about": "Each is log₁₀ of a rate in s⁻¹, as ν exp(−E/kT) with that functional's energy. ν is 3 THz, the frequency in a sine-shaped well of the limiting hop's r²SCAN height, length and mass. That leaves out the entropy and the number of equivalent hops, which can add two or more decades, and an error of 0.1 eV is 0.75 decades at 400 °C.", "one interstitial's passages over the highest saddle": {"100 °C": {"r²SCAN": -28.4, "PBEsol": -23.9, "RPBE": -24.5, "optB86b-vdW": -23.7}, "400 °C": {"r²SCAN": -10.2, "PBEsol": -7.7, "RPBE": -8.0, "optB86b-vdW": -7.6}, "800 °C": {"r²SCAN": -1.7, "PBEsol": -0.2, "RPBE": -0.4, "optB86b-vdW": -0.1}}}, "the lowest form, in r²SCAN": {"form": "The guest is on a site of Si, 0.12 Å from its centre. An atom of Si (2.7 Å from the guest) lies off the sites, 2.13 Å from an atom of Si.", "guest's nearest atoms' distances, Å": {"Ru": [2.67, 2.67, 2.68, 2.68, 2.69, 2.69], "Si": [2.71, 2.77, 2.98, 2.98, 2.99, 2.99, 2.99]}, "guest's moment, μB": 0.0, "relaxation volume, Å³": 30.7, "atoms around the guest (x y z from it, Å)": "Ru 1.41 -1.59 1.61; Ru 1.41 1.59 1.61; Ru -1.63 -1.54 -1.46; Ru -1.63 1.54 -1.46; Ru -1.59 -1.51 1.56; Ru -1.59 1.51 1.56; Si 2.33 0.00 -1.38; Ru 1.27 -1.92 -1.45; Ru 1.27 1.92 -1.45; Si -0.01 0.00 -2.77; Si -0.10 0.00 2.97; Si -2.98 0.00 0.03; Si 2.91 0.00 0.67; Si -0.14 -2.99 0.11; Si -0.15 2.99 0.11"}, "the highest saddle, in r²SCAN": {"on a hop in which": "an atom of Si moves 3.05 Å, the guest moves 2.93 Å, an atom of Si moves 2.44 Å, an atom of Si moves 1.54 Å and an atom of Si moves 1.52 Å", "guest's nearest atoms' distances, Å": {"Si": [2.26, 2.26], "Ru": [2.41, 2.41, 2.41, 2.41]}, "guest's Bader charge, e": -0.22, "guest's Bader volume, Å³": 13.9, "guest's moment, μB": 0.0, "relaxation volume, Å³": 35.1, "atoms around the guest (x y z from it, Å)": "Si 0.00 2.26 0.00; Si 0.00 -2.26 0.00; Ru 1.71 0.00 1.70; Ru 1.71 0.00 -1.70; Ru -1.71 0.00 1.69; Ru -1.71 0.00 -1.70; Si 0.00 1.40 2.94; Si 0.00 -1.40 2.94; Si 0.00 1.40 -2.94; Si 0.00 -1.40 -2.94; Si 2.95 1.41 0.00; Si 2.95 -1.41 0.00; Si -2.95 1.41 0.00; Si -2.95 -1.41 0.00"}, "path": {"about": "Energies here are r²SCAN's with the quicker settings, over form A, which is the lowest with the final ones. These hops can be repeated without end, and each round advances the guest by 2.06 Å along [1 0 -1] on average.", "forms": {"A": {"energy, eV": 0.0, "form": "The guest is on a site of Si, 0.12 Å from its centre. An atom of Si (2.7 Å from the guest) lies off the sites, 2.13 Å from an atom of Si."}, "B": {"energy, eV": 0.59, "form": "The guest is on a site of Si, 0.09 Å from its centre. An atom of Si (4.5 Å from the guest) lies off the sites, 2.12 Å from an atom of Si."}}, "hops": [{"from": "A", "to": "B", "in which": "an atom of Si moves 3.05 Å, the guest moves 2.93 Å, an atom of Si moves 2.44 Å, an atom of Si moves 1.54 Å and an atom of Si moves 1.52 Å"}, {"from": "B", "to": "A", "in which": "an atom of Si moves 2.11 Å", "top, eV": 0.71}, {"from": "A", "to": "A", "in which": "an atom of Si moves 1.4 Å", "top, eV": 0.29}, {"from": "A", "to": "A", "in which": "an atom of Si moves 1.01 Å and an atom of Si moves 1.01 Å", "top, eV": 0.18}]}, "run_times": ["r²SCAN relaxation of the perfect supercell, in our DFT code (108 atoms): 90 s on 16 vCPUs (Intel Xeon).", "r²SCAN single points at the full cutoff, on the fine mesh with a search for lower electronic states, and on the coarse mesh, in our DFT code, 3 runs (108 to 109 atoms): 42 to 55 s each on one H100.", "single points in PBEsol, RPBE, optB86b-vdW, in our DFT code, 2 runs (108 to 109 atoms): 11 to 19 s each on one H100.", "relaxations of a reference crystal or molecule in each functional, in our DFT code, 8 runs (2 to 8 atoms): 6 to 22 s each on 8 vCPUs (AMD EPYC, Intel Xeon 6975P-C, Intel Xeon Platinum 8488C).", "a search for forms and paths with the learned potential PET-OMat-S 1.0, which only proposes structures (109 atoms): 3,756 s on 8 vCPUs (Intel Xeon).", "a stretch of the search for the lowest path, which is many r²SCAN relaxations and elastic bands, in our DFT code (109 atoms): 463 s on one H100."]}